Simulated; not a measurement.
{"material": "Pm-3m K₃AuO(110) on Fd-3m La₂Hf₂O₇(110)", "family": "junctions of semiconductors and insulators", "design": {"substrate": "La2Hf2O7", "film": "K3AuO", "fit": 1}, "method": "One abrupt interface between two stoichiometric slabs in vacuum, at 0 K, with the film strained to the substrate. Indices are on the axes of each space group's standard setting. Each crystal was relaxed beforehand in r²SCAN+rVV10 in VASP. The learned potential PET-MAD ranked its faces and endings, and with D3 chose the arrangement, and but for magnetic metals and some other magnets set the film's thinning and inner displacements and each slab's far face, which DFT holds as they are. r²SCAN+rVV10 in our DFT code (PAW, 480 eV, dipole correction) relaxed up to 6 Å on each side of the interface, and the same atoms of each slab alone, for up to three pairs of endings. The values are those of the pair with the highest work of separation less the cost of its two cuts, which is the potential's less what the bare slabs gain in DFT. Band edges are those of the unstrained bulk crystals in HSE06, plus any spin–orbit shift from r²SCAN in VASP, lined up by the atoms' potentials in each slab's middle, and followed to the interface along any field there.", "check_against_measurements": {"summary": "The valence offsets were compared with published measurements on 103 pairs, whatever face was measured, and the conduction offsets on 40, many of them derived from measured gaps. They were 0.91 and 0.93 eV off (root mean square). Half of the valence offsets were within 0.38 eV, but 19 missed by over 1 eV, and the worst by 3.9 eV. Sorted afterwards, those with a face that is said to be made neutral by a partly filled plane, or with a warning of a field, did no better than predicting no change, and those with a gap of over 6 eV were about 1.2 eV off. The work and the dipole are unchecked. About a fifth of the library was added after this comparison: most of its magnets, ordered alloys and semimetals, every crystal of over 24 atoms, and those with Pr, Nd or a noble gas.", "properties": {"valence offset": {"bar": "missed, with a mean error in a change of 0.92 eV, against a bar of 0.35 and 1.76 for predicting no change", "least_change_taken_as_resolved": "0.95 eV"}, "conduction offset": {"bar": "missed, with a mean error in a change of 0.70 eV, against a bar of 0.35 and 1.42 for predicting no change", "least_change_taken_as_resolved": "0.95 eV"}}}, "known_limit": "Our DFT code often warns that a k-mesh, which is shifted off Γ, lacks the crystal's symmetry. For 107 bulk crystals with that warning, the HSE06 gaps were within 0.1 eV of VASP's. Its effect on the slabs is untested.", "warnings": ["Nothing tests how far the two crystals would react in time, or whether this interface could be grown. Other faces, endings or oxygen contents can give very different values."], "caution": "Some of these results are doubtful; see the notes after them.", "substrate": {"formula": "La2Hf2O7", "space_group": "Fd-3m", "lattice_lengths_A": [10.736, 10.736, 10.736], "face": "(110)", "cells_in_the_ending": 1, "outer_planes_before_relaxing": "O₂, LaHf at 0.3 Å, O₂ at 0.7 Å, La₂Hf₂O₆ at 2.2 Å (the cut goes through a plane of O₄, and leaves it partly filled, with O₂)", "on_the_relaxed_bare_face": "each element's outermost atom lies at a depth of 0.0 Å for O, 0.2 Å for La and 0.3 Å for Hf", "hse06_gap_eV": 5.9, "r2scan_rvv10_gap_without_spin_orbit_coupling_eV": 4.76, "spin_orbit_coupling_included": true, "bare_ionisation_energy_eV": 6.66, "bare_electron_affinity_eV": 0.76}, "film": {"formula": "K3AuO", "space_group": "Pm-3m", "lattice_lengths_A": [5.185, 5.185, 5.185], "face": "(110)", "cells_in_the_ending": 1, "outer_planes_before_relaxing": "K, KAuO at 1.8 Å (the cut goes through a plane of K₂, and leaves it partly filled, with K)", "on_the_relaxed_bare_face": "each element's outermost atom lies at a depth of 0.0 Å for K, 1.4 Å for O and 1.5 Å for Au", "note": "The lattice lengths are the unstrained crystal's, and the bare levels the strained film's.", "hse06_gap_eV": 1.41, "r2scan_rvv10_gap_without_spin_orbit_coupling_eV": 0.65, "spin_orbit_coupling_included": true, "bare_ionisation_energy_eV": 2.51, "bare_electron_affinity_eV": 1.1}, "fit": "2 cells of K₃AuO(110) on 1 of La₂Hf₂O₇(110), with [1-10] along [1-10], in 81.5 Å² and 170 atoms; the film is strained by +3.5% and +3.5% in the plane and −2.4% along its normal", "values": {"valence_offset_eV": 2.78, "conduction_offset_eV": -1.72, "work_of_separation_J_per_m2": 0.92, "shortest_distance_across_A": 2.1, "interface_dipole_eV": -1.37, "alignment": "straddling (type I), with the lower conduction edge in K₃AuO and the higher valence edge in K₃AuO"}, "standard_errors": {}, "definitions": {"valence_offset_eV": "The film's valence edge less the substrate's.", "conduction_offset_eV": "The film's conduction edge less the substrate's.", "work_of_separation_J_per_m2": "The energy to part the interface into two relaxed slabs, with the film still strained.", "shortest_distance_across_A": "The shortest distance between an atom of the substrate and one of the film.", "interface_dipole_eV": "How far joining raises the film's levels against the substrate's, from where a common vacuum level puts them."}, "search": ["the learned potential PET-MAD, with D3's dispersion, relaxed 32 placings, and has a work of separation of 0.93 J/m² for this one", "La₂Hf₂O₇ ends, before relaxing and in one cell of its face, in O₂, LaHf at 0.3 Å, O₂ at 0.7 Å, La₂Hf₂O₆ at 2.2 Å (the cut goes through a plane of O₄, and leaves it partly filled, with O₂)", "K₃AuO ends, before relaxing and in one cell of its face, in K, KAuO at 1.8 Å (the cut goes through a plane of K₂, and leaves it partly filled, with K)"], "other_endings": [], "bonding": "shortest distance across 2.10 Å (O–La, the film's atom first); contacts within 1.17 times their covalent radii and 0.7 Å of both atoms' shortest: O–La 1.2 per nm² at 2.10 Å, K–O 4.9 per nm² at 2.61–3.04 Å, Au–Hf 1.2 per nm² at 3.07 Å", "structure": {"cell_A": [[7.592, 0.0, 0.0], [0.0, 10.736, 0.0], [0.0, 0.0, 53.76]], "symbols": "O O La Hf O O La La Hf Hf O O O O O O O O O O La La Hf Hf O O O O La La Hf Hf O O O O O O O O O O La La Hf Hf O O O O La La Hf Hf O O O O O O O O O O La La Hf Hf O O O O La La Hf Hf O O O O O O O O O O La La Hf Hf O O O O La La Hf Hf O O O O O O O O La Hf O O K K Au O K K K Au O K K K Au O K K K Au O K K K Au O K K K Au O K K K Au O K K K Au O K K K Au O K K K Au O K K K Au O K K K Au O K", "substrate_atoms": 110, "positions_from_the_learned_potential_A": [[5.9, 8.11, 6.55], [1.69, 8.11, 6.55], [3.79, 9.57, 6.76], [7.59, 9.23, 6.89], [1.48, 0.01, 7.11], [6.12, 0.01, 7.11], [1.92, 6.7, 8.52], [5.67, 6.7, 8.52], [1.8, 1.2, 8.71], [5.79, 1.2, 8.71], [3.79, 8.3, 8.57], [0.0, 5.51, 8.66], [0.0, 2.12, 8.64], [3.8, 0.72, 8.39], [0.0, 8.55, 8.7], [3.8, 5.18, 8.63], [1.58, 10.7, 10.21], [2.26, 2.7, 10.07], [5.34, 2.7, 10.07], [6.01, 10.7, 10.21], [7.59, 4.04, 10.37], [3.8, 9.26, 10.61], [7.59, 9.32, 10.6], [3.79, 4.1, 10.4], [6.01, 8.07, 10.88], [5.35, 5.36, 10.9], [2.24, 5.36, 10.9], [1.58, 8.07, 10.89], [5.69, 1.34, 12.42], [1.9, 1.34, 12.42], [5.69, 6.71, 12.42], [1.9, 6.71, 12.42], [7.59, 2.68, 12.42], [3.8, 10.74, 12.42], [3.8, 7.57, 12.42], [0.0, 5.85, 12.42], [3.8, 3.16, 12.42], [0.0, 10.26, 12.42], [5.35, 5.37, 13.98], [6.03, 8.05, 13.98], [1.56, 8.05, 13.98], [2.24, 5.37, 13.98], [3.8, 9.39, 14.32], [0.0, 4.03, 14.32], [3.8, 4.03, 14.32], [0.0, 9.39, 14.32], [2.24, 2.68, 14.66], [1.56, 10.74, 14.66], [6.03, 10.74, 14.66], [5.35, 2.68, 14.66], [1.9, 6.71, 16.22], [5.69, 6.71, 16.22], [1.9, 1.34, 16.22], [5.69, 1.34, 16.22], [3.8, 8.05, 16.22], [0.0, 5.37, 16.22], [0.0, 2.2, 16.22], [3.8, 0.48, 16.22], [0.0, 8.53, 16.22], [3.8, 4.89, 16.22], [1.56, 0.0, 17.77], [2.24, 2.68, 17.77], [5.35, 2.68, 17.77], [6.03, 0.0, 17.77], [0.0, 4.03, 18.11], [3.8, 9.39, 18.11], [0.0, 9.39, 18.11], [3.8, 4.03, 18.11], [6.03, 8.05, 18.45], [5.35, 5.37, 18.45], [2.24, 5.37, 18.45], [1.56, 8.05, 18.45], [5.66, 1.45, 20.01], [1.92, 1.44, 20.0], [5.71, 6.66, 19.99], [1.88, 6.66, 19.99], [0.0, 2.73, 20.07], [3.8, 0.05, 19.98], [3.8, 7.55, 20.0], [0.0, 5.85, 19.98], [3.79, 3.18, 20.06], [0.0, 10.31, 20.03], [5.35, 5.36, 21.55], [6.06, 8.08, 21.49], [1.53, 8.08, 21.49], [2.24, 5.35, 21.54], [3.8, 9.24, 21.73], [0.01, 4.0, 22.14], [3.8, 4.07, 22.08], [7.59, 9.38, 21.84], [2.22, 2.71, 22.4], [1.66, 10.7, 22.28], [5.93, 10.7, 22.27], [5.37, 2.71, 22.36], [1.92, 6.8, 23.74], [5.66, 6.78, 23.73], [1.81, 1.19, 23.82], [5.77, 1.2, 23.8], [3.82, 8.25, 23.71], [0.01, 5.44, 23.91], [7.59, 2.12, 23.91], [3.8, 1.24, 24.43], [7.59, 8.53, 23.72], [3.79, 5.13, 23.83], [1.45, 10.63, 25.3], [6.15, 10.64, 25.29], [3.8, 9.63, 25.84], [0.01, 9.08, 25.62], [5.95, 7.86, 25.81], [1.7, 7.92, 25.77], [2.71, 4.73, 47.21], [0.38, 2.05, 45.8], [4.17, 2.06, 45.69], [0.74, 4.73, 45.79], [6.18, 4.73, 44.29], [2.4, 4.73, 43.82], [4.48, 2.05, 42.26], [0.69, 2.05, 42.26], [4.48, 4.73, 42.26], [2.59, 4.73, 40.47], [6.38, 4.73, 40.47], [0.69, 2.05, 38.68], [4.48, 2.05, 38.68], [0.69, 4.73, 38.68], [6.38, 4.73, 36.89], [2.59, 4.73, 36.89], [4.48, 2.05, 35.1], [0.69, 2.05, 35.1], [4.48, 4.73, 35.1], [2.59, 4.73, 33.31], [6.38, 4.73, 33.31], [0.68, 2.05, 31.55], [4.51, 2.0, 31.48], [0.74, 4.73, 31.54], [6.4, 4.68, 29.85], [2.67, 4.57, 29.7], [3.08, 3.92, 26.02], [0.79, 2.38, 28.08], [4.71, 4.5, 27.8], [6.9, 5.02, 26.53], [2.71, 10.1, 47.21], [0.38, 7.42, 45.8], [4.17, 7.42, 45.69], [0.74, 10.1, 45.79], [6.18, 10.1, 44.29], [2.4, 10.1, 43.82], [4.48, 7.42, 42.26], [0.69, 7.42, 42.26], [4.48, 10.1, 42.26], [2.59, 10.1, 40.47], [6.38, 10.1, 40.47], [0.69, 7.42, 38.68], [4.48, 7.42, 38.68], [0.69, 10.1, 38.68], [6.38, 10.1, 36.89], [2.59, 10.1, 36.89], [4.48, 7.42, 35.1], [0.69, 7.42, 35.1], [4.48, 10.1, 35.1], [2.59, 10.1, 33.31], [6.38, 10.1, 33.31], [0.74, 7.44, 31.56], [4.48, 7.32, 31.54], [0.61, 10.14, 31.52], [6.14, 9.96, 29.82], [2.19, 10.29, 29.49], [4.52, 7.12, 28.01], [0.36, 7.74, 28.3], [4.18, 9.99, 27.88], [5.07, 1.85, 27.79]], "relaxed_positions_A": [[5.9, 8.11, 6.55], [1.69, 8.11, 6.55], [3.79, 9.57, 6.76], [7.59, 9.23, 6.89], [1.48, 0.01, 7.11], [6.12, 0.01, 7.11], [1.92, 6.7, 8.52], [5.67, 6.7, 8.52], [1.8, 1.2, 8.71], [5.79, 1.2, 8.71], [3.79, 8.3, 8.57], [0.0, 5.51, 8.66], [0.0, 2.12, 8.64], [3.8, 0.72, 8.39], [0.0, 8.55, 8.7], [3.8, 5.18, 8.63], [1.58, 10.7, 10.21], [2.26, 2.7, 10.07], [5.34, 2.7, 10.07], [6.01, 10.7, 10.21], [7.59, 4.04, 10.37], [3.8, 9.26, 10.61], [7.59, 9.32, 10.6], [3.79, 4.1, 10.4], [6.01, 8.07, 10.88], [5.35, 5.36, 10.9], [2.24, 5.36, 10.9], [1.58, 8.07, 10.89], [5.69, 1.34, 12.42], [1.9, 1.34, 12.42], [5.69, 6.71, 12.42], [1.9, 6.71, 12.42], [7.59, 2.68, 12.42], [3.8, 10.74, 12.42], [3.8, 7.57, 12.42], [0.0, 5.85, 12.42], [3.8, 3.16, 12.42], [0.0, 10.26, 12.42], [5.35, 5.37, 13.98], [6.03, 8.05, 13.98], [1.56, 8.05, 13.98], [2.24, 5.37, 13.98], [3.8, 9.39, 14.32], [0.0, 4.03, 14.32], [3.8, 4.03, 14.32], [0.0, 9.39, 14.32], [2.24, 2.68, 14.66], [1.56, 10.74, 14.66], [6.03, 10.74, 14.66], [5.35, 2.68, 14.66], [1.9, 6.71, 16.22], [5.69, 6.71, 16.22], [1.9, 1.34, 16.22], [5.69, 1.34, 16.22], [3.8, 8.05, 16.22], [0.0, 5.37, 16.22], [0.0, 2.2, 16.22], [3.8, 0.48, 16.22], [0.0, 8.53, 16.22], [3.8, 4.89, 16.22], [1.56, 0.0, 17.77], [2.24, 2.68, 17.77], [5.35, 2.68, 17.77], [6.03, 0.0, 17.77], [0.0, 4.03, 18.11], [3.8, 9.39, 18.11], [0.0, 9.39, 18.11], [3.8, 4.03, 18.11], [6.03, 8.05, 18.45], [5.35, 5.37, 18.45], [2.24, 5.37, 18.45], [1.56, 8.05, 18.45], [5.67, 1.44, 20.02], [1.92, 1.44, 20.02], [5.71, 6.66, 20.0], [1.88, 6.66, 20.0], [0.0, 2.74, 20.07], [3.8, 0.05, 19.98], [3.8, 7.55, 20.0], [-0.0, 5.85, 19.98], [3.79, 3.19, 20.05], [0.0, 10.32, 20.03], [5.35, 5.36, 21.55], [6.06, 8.07, 21.5], [1.53, 8.07, 21.5], [2.25, 5.35, 21.54], [3.8, 9.24, 21.74], [0.01, 4.01, 22.14], [3.79, 4.08, 22.08], [7.59, 9.38, 21.84], [2.21, 2.71, 22.38], [1.66, 10.7, 22.28], [5.93, 10.7, 22.28], [5.38, 2.7, 22.35], [1.92, 6.81, 23.77], [5.67, 6.79, 23.75], [1.81, 1.2, 23.81], [5.77, 1.21, 23.8], [3.82, 8.26, 23.73], [0.01, 5.44, 23.91], [7.58, 2.13, 23.92], [3.79, 1.25, 24.41], [7.59, 8.54, 23.72], [3.79, 5.12, 23.84], [1.45, 10.65, 25.3], [6.14, 10.65, 25.29], [3.78, 9.67, 25.85], [0.0, 9.1, 25.61], [5.99, 7.84, 25.83], [1.7, 7.95, 25.79], [2.7, 4.74, 47.22], [0.37, 2.06, 45.8], [4.16, 2.07, 45.7], [0.74, 4.74, 45.79], [6.18, 4.74, 44.29], [2.39, 4.74, 43.82], [4.48, 2.06, 42.26], [0.68, 2.06, 42.26], [4.48, 4.74, 42.26], [2.58, 4.74, 40.47], [6.37, 4.74, 40.47], [0.68, 2.06, 38.68], [4.48, 2.06, 38.68], [0.68, 4.74, 38.68], [6.37, 4.74, 36.89], [2.58, 4.74, 36.89], [4.48, 2.06, 35.1], [0.68, 2.06, 35.1], [4.48, 4.74, 35.1], [2.58, 4.74, 33.31], [6.37, 4.74, 33.31], [0.67, 2.06, 31.55], [4.52, 2.01, 31.48], [0.74, 4.73, 31.53], [6.4, 4.7, 29.86], [2.66, 4.58, 29.71], [3.1, 3.88, 26.03], [0.81, 2.34, 28.06], [4.72, 4.48, 27.82], [6.91, 5.03, 26.54], [2.7, 10.11, 47.22], [0.37, 7.43, 45.8], [4.16, 7.43, 45.7], [0.74, 10.11, 45.79], [6.18, 10.11, 44.29], [2.39, 10.11, 43.82], [4.48, 7.43, 42.26], [0.68, 7.43, 42.26], [4.48, 10.11, 42.26], [2.58, 10.11, 40.47], [6.37, 10.11, 40.47], [0.68, 7.43, 38.68], [4.48, 7.43, 38.68], [0.68, 10.11, 38.68], [6.37, 10.11, 36.89], [2.58, 10.11, 36.89], [4.48, 7.43, 35.1], [0.68, 7.43, 35.1], [4.48, 10.11, 35.1], [2.58, 10.11, 33.31], [6.37, 10.11, 33.31], [0.75, 7.44, 31.57], [4.47, 7.31, 31.56], [0.6, 10.15, 31.52], [6.15, 9.92, 29.84], [2.18, 10.27, 29.49], [4.52, 7.13, 28.02], [0.38, 7.69, 28.32], [4.19, 9.96, 27.89], [5.09, 1.84, 27.86]], "largest_force_eV_per_A": 0.043}, "notes_on_the_results": {"warnings": ["La₂Hf₂O₇'s bare levels, and so the dipole, are those of its partly filled plane, and may be far from a real surface's. So may the line-up, where the crystals hardly bond.", "K₃AuO's bare levels, and so the dipole, are those of its partly filled plane, and may be far from a real surface's. So may the line-up, where the crystals hardly bond.", "The joined cell has rearranged, moving an atom of K in K₃AuO by 3.3 Å, and another search could end elsewhere.", "The crystals have begun to react or mix, and the values include that. These atoms have lost at least half of their shortest bonds to their own crystal, and are bonded to the other: 1 K of K₃AuO (from O to O)."]}, "run_times": ["structure search with the learned potential PET-MAD and D3 (170 atoms): 679 s on 16 vCPUs (AMD EPYC).", "r²SCAN+rVV10 potentials and edges of a bulk crystal in our DFT code, 2 runs (5 to 22 atoms): 5 to 9 s each on 16 vCPUs (AMD EPYC).", "HSE06 band edges of a bulk crystal in our DFT code (22 atoms): 20 s on 60 vCPUs (AMD EPYC).", "HSE06 band edges of a bulk crystal in our DFT code (5 atoms): 5 s on 16 vCPUs (AMD EPYC).", "r²SCAN+rVV10 relaxation of a slab in our DFT code, 3 runs (60 to 170 atoms): 53 to 388 s each on 16 vCPUs (Intel Xeon).", "r²SCAN+rVV10 single point of a slab in our DFT code, 3 runs (60 to 170 atoms): 79 to 537 s each on 16 vCPUs (Intel Xeon)."]}